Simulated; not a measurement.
{"formula": "V2S9", "space_group": "C2/c", "property": "altermagnetism and spin splitting", "method": {"name": "r²SCAN+rVV10", "program": "dft", "known_error": "Its classing of a given order agreed with a second analysis for all 137 antiferromagnets in our tests, so it is as sure as the calculated order and structure."}, "notes": ["In the calculated order, spins are opposed in all of the V–V pairs at 2.76 Å and in none at 3.42 Å. The real crystal's pattern can be another.", "The remaining notes are on the crystal's structure and ground state.", "Without a U, the gap in r²SCAN+rVV10 of a compound with moments on an open d shell can be several times too narrow.", "r²SCAN+rVV10 can choose the wrong magnetic order, or give one to a crystal that really has none."], "values": {"is_altermagnet": false, "largest_spin_moment_within_a_sphere_μB": 0.71}, "structure": {"cell": {"a": 10.148, "b": 11.875, "c": 7.715, "beta": 95.23}, "sites": [["V", "8f", 0.1279, 0.2324, 0.4107], ["S", "4e", 0, 0.0883, 0.25], ["S", "8f", 0.0594, 0.1539, 0.974], ["S", "8f", 0.1014, 0.3028, 0.1028], ["S", "8f", 0.1673, 0.3454, 0.6668], ["S", "8f", 0.2358, 0.411, 0.451]], "relaxed_in": "r²SCAN+rVV10", "starting_structure": "a guess, made by putting other elements into another crystal's structure, and relaxing or resizing it with learned potentials"}, "ground_state": {"method": "r²SCAN+rVV10", "program": "dft", "energy_above_hull_meV_per_atom": 26, "magnetic_order": "antiferromagnetic"}, "notes_on_the_results": {"notes": ["It isn't an altermagnet, since a translation takes one spin's atoms to the other's, which makes the two spins' bands the same at every k-point. None of the orders that were searched is one."]}}